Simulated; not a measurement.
{"formula": "FrSr2Ta3O10", "space_group": "P4/mmm", "property": "orbital make-up of the electronic states", "method": {"name": "r²SCAN, with Löwdin's projections of the states", "program": "our DFT code", "known_error": "In our tests on 61 crystals, our DFT code and VASP agreed within 0.05 eV on a centre and 1 point on a share nine times in ten, but another choice of orbitals often changes a share by 10 to 60% of itself, and typically moves a centre by 0.1 eV, or by 0.3 for an early metal's d and 0.7 for a metal's p."}, "notes": ["Our DFT code projects the states on free atoms' orbitals, made orthogonal by Löwdin's method, and our own script averages over energy, so counts and shares are approximate.", "A shell's centre is the mean energy of the middle 80% of its filled states, over all its element's atoms, and its marks are the means around their 10% and 90% points. Its count includes its share of the bonds, so a formally empty shell has one too.", "What a shell has below the lowest energy that is counted, as in the 2s bands of N, O and F, is left out, so its count can be short.", "Energies are from the valence-band top, and states are counted down to −12 eV. A shell may have gaps between its marks, so its centre is a mean and needn't be a level. Weight in a distant band can pull a mark far out, and the centre too.", "The shares of the highest filled and the lowest empty state are means over any states that are degenerate with them. Those within 0.3 eV can differ, since a flatter band nearby can outweigh that state.", "The rest of the states lies in shells that aren't named, such as most elements' outer s, or in no orbital, as between the atoms. Most metals' empty p shells aren't projected on, so their neighbours' counts and shares take in part of that weight.", "The empty d shell of Sr is projected on for the shares, and not for the counts.", "The d shell of Sr is wide enough to take in part of the neighbours' states, so its weight in the filled states can be too high.", "These states are calculated without spin–orbit coupling, which would split Ta 5d.", "The remaining notes are on the crystal's structure and ground state.", "Nearly all the compounds of Fr from which the hull is built are copies of like elements' compounds, so a missing competing phase is likelier than usual.", "The gap in r²SCAN is typically 20 to 30% too narrow, by our tests."], "values": {"filled_shells": {"Ta 5d": {"electrons_per_atom": 2.4, "centre_eV": -3.46, "lower_mark_eV": -5.0, "upper_mark_eV": -1.5}, "O 2p": {"electrons_per_atom": 5.0, "centre_eV": -2.12, "lower_mark_eV": -4.5, "upper_mark_eV": -0.5}}, "shares_within_0.3_eV_of_the_valence_band_top_percent": {"O 2p": 97, "Sr 4d": 1, "Ta 5d": 1, "the rest": 2}, "shares_within_0.3_eV_of_the_conduction_band_bottom_percent": {"Ta 5d": 94, "O 2p": 3, "Sr 4d": 2, "the rest": 1}, "shares_of_the_highest_filled_state_percent": {"O 2p": 98, "Ta 5d": 1, "the rest": 2}, "shares_of_the_lowest_empty_state_percent": {"Ta 5d": 98, "Sr 4d": 2}}, "structure": {"cell": {"a": 3.94, "c": 15.601}, "sites": [["Fr", "1a", 0, 0, 0], ["Sr", "2g", 0, 0, 0.357], ["Ta", "1d", 0.5, 0.5, 0.5], ["Ta", "2h", 0.5, 0.5, 0.2214], ["O", "2e", 0, 0.5, 0.5], ["O", "2h", 0.5, 0.5, 0.1079], ["O", "2h", 0.5, 0.5, 0.3748], ["O", "4i", 0, 0.5, 0.2474]], "relaxed_in": "r²SCAN", "starting_structure": "a guess, made by putting other elements into another crystal's structure, with its cell estimated from like compounds, by learned potentials and a fit to DFT's volumes"}, "ground_state": {"method": "r²SCAN", "program": "our DFT code", "energy_above_hull_meV_per_atom": 0, "magnetic_order": "none"}, "run_times": {"this_property": ["Our DFT code, r²SCAN single point with density of states, 2 runs (16 atoms, 147 k-points, 784-point k-mesh for the density of states): 40 to 45 s each on 16 vCPUs (Intel Xeon).", "Of these, the runs added for the analysis of the shells (methods run: r²SCAN) used 11 vCPU-minutes.", "Of these, the runs added for the analysis of the band edges (methods run: r²SCAN) used 12 vCPU-minutes.", "A calculation may also rest on runs that weren't added for it."]}}